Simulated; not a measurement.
{"formula": "Y2Se2S", "space_group": "Cmcm", "property": "effective masses", "method": {"name": "r²SCAN without spin–orbit coupling or phonons, as the bare bands' conductivity masses, averaged over each edge's carriers at 300 K", "program": "The DFT code and BoltzTraP2 26.3.1", "known_error": "In our tests against HSE06 with spin–orbit coupling, r²SCAN's mean masses were 8% off for the electrons of 12 semiconductors and 13% off for the holes of nine, which were mostly too light."}, "notes": ["A carrier's mass is the harmonic mean over directions.", "The distance to the next band is the least at one k-point, among the states within 0.1 eV of the edge.", "Coordinates of k are in the reciprocal axes of the conventional cell."], "values": {"electron_mass_mₑ": 0.58, "electron_masses_by_direction_mₑ": {"along a": 0.44, "along b": 0.65, "along c": 0.74}, "electron_density_of_states_mass_mₑ": 0.59, "effective_density_of_conduction_states_at_300_K_per_cm3": 1.1e+19, "conduction_bottom_at": "zone-boundary point k = (0, 1, 0)", "distance_to_the_next_conduction_band_eV": 0.63, "hole_mass_mₑ": 0.6, "hole_masses_by_direction_mₑ": {"along c": 0.32, "along b": 1.1, "along a": 1.1}, "hole_density_of_states_mass_mₑ": 0.66, "effective_density_of_valence_states_at_300_K_per_cm3": 1.3e+19, "valence_top_at": "Γ", "distance_to_the_next_valence_band_eV": 0.41}, "structure": {"cell": {"a": 3.969, "b": 13.076, "c": 9.535}, "sites": [["Y", "4a", 0, 0, 0], ["Y", "4c", 0, 0.2622, 0.25], ["Se", "8f", 0, 0.3521, 0.5669], ["S", "4c", 0, 0.9044, 0.25]], "relaxed_in": "r²SCAN", "starting_structure": "a guess, made by putting other elements into another crystal's structure, and relaxing or resizing it with learned potentials"}, "ground_state": {"method": "r²SCAN", "program": "dft", "energy_above_hull_meV_per_atom": 13, "magnetic_order": "none"}, "notes_on_the_results": {"notes": ["The remaining notes are on the crystal's structure and ground state.", "At its size, the gap in r²SCAN is typically 20 to 40% too narrow, by our tests, and can be under half the real one."]}, "run_times": {"this_property": ["r²SCAN single point with band energies, 2 runs (10 atoms, 96 k-points): 16 s (bands at 66 k-points) and 24 s (bands at 68 k-points) on 4 vCPUs (AMD EPYC).", "r²SCAN single point with band energies, 4 runs (10 atoms, 96 k-points): from 10 s (bands at 160 k-points) to 14 s (bands at 320 k-points) on 16 vCPUs (AMD EPYC), summing to 48 s.", "BoltzTraP2, band interpolation and Boltzmann transport (10 atoms, 4 bands, 493 irreducible k-points): 23 s on 4 vCPUs (AMD EPYC).", "Together these used 17 vCPU-minutes."]}}